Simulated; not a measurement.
{"property": "binding of a point defect to a dislocation", "host": "Ir", "host_structure": "fcc", "dislocation": "1/2⟨110⟩ 60° dislocation", "burgers_vector": "1/2⟨110⟩, 2.71 Å long", "line": "⟨110⟩", "glide_plane": "{111}", "defect": "interstitial F", "series": ["Interstitials at the 1/2⟨110⟩ 60° dislocation in Ir, by defect", "Interstitial F at the dislocations of Ir, by dislocation", "Interstitial F at the 1/2⟨110⟩ 60° dislocation in fcc elements, by host"], "definition": "The defect's energy in the perfect crystal less that at its best place found at the core, each over the same cell without it, so that a positive value means attraction. The defect is defined by the atoms added and removed, and may take any shape.", "cell": "A periodic cell of 630 atoms, 8.1 Å long along the line, has two straight dislocations of opposite sign. Each lies 24 Å from the nearest other, and the cell was strained to cancel its mean normal stresses across the line, which leaves shear stresses of up to 2.5 GPa. Like dislocations repeat every 41 Å on a glide plane, which makes a split or spread core narrower than a lone one. One dislocation takes the defect.", "method": "Plane-wave PAW DFT in our DFT code, at 0 K, with no vibrations or spin–orbit coupling. Every run has a cutoff of 330 eV (the middle of its fade, and below the program's default for many elements), with our DFT code's larger frozen core for Ir, and Gaussian smearing of 0.25 eV. PBEsol relaxed the structures, at its own lattice. The values in r²SCAN and RPBE are single points on those, scaled to each one's own volume. Each supercell's energy follows our DFT code's search for lower electronic states, magnetic ones included. The reference is a perfect supercell of 243 atoms with the same length along the line. Forces are under 0.02 eV/Å, with the atoms over 11 Å across the line from the defect held, on a 1×1×2 k-mesh that is shifted by a quarter step. Half-shifted meshes of 2×2×8 and 3×3×8 in the two cells, run from the same moments with no new search, change PBEsol's binding by +0.03 eV, which is added to each method's value. They also decide between places within 0.08 eV.", "search": "At the core the learned potential PET-MAD made 72 relaxations, from unlike hollows and other places and from random leaps. DFT relaxed 2 structures: the lowest of those. The perfect crystal was searched likewise, with 1 in DFT.", "known_errors": "This kind of calculation narrowly missed its check against measurements. r²SCAN gave 9 of 13 bindings within a factor of 1.5 (median error 18%), while H in Al, N in Fe, O in Ta and Ag in Al were 36 to 70% too weak. Differences between like cases had 13 of 16 signs right, but a median error of 53%, where 50% was allowed. That covers only the hosts Al, Fe, Ni, Cu, Ag, Ta and W. In a test with embedded-atom potentials, this cell bound a vacancy 15% more strongly in Al and 26% more strongly in Cu than a cell over twice as wide. In 5 DFT repeats, a line at least half as long again changed the binding by 0.015 eV (3%) on average. In 11 random cases, a search twice as wide and from another seed changed none by over 0.03 eV (3%). On nine bindings in Al, Cu, Mo and W, eight of them in smaller cells, r²SCAN in VASP differed by 0.012 eV (2%) on average, and by at most 0.035 eV (9%). On 27 in Al, Nb and Ta it differed by 0.029 eV (4%) on average, and most for Fe, whose moments differed too: by 0.12 eV (14%) in Ta, and by 0.23 eV in Nb, where our DFT code found no binding. In 58 tests of r²SCAN, PBEsol and RPBE on small cells, these settings gave forces within 0.5% of those at 600 eV with the default cores.", "binding_energy_eV": {"PBEsol": 3.61, "r²SCAN": 3.74, "RPBE": 3.55}, "agreement": "All find attraction. They span 0.19 eV, or 5% of their mean size.", "by_place": {"about": "PBEsol's binding at each unlike place that it relaxed, on the relaxations' mesh, plus the finer meshes' change of the best place's binding. So the other rows can be 0.1 eV off.", "columns": ["x from the core's middle (Å)", "y", "the clean site's volume (% over the crystal's)", "nearest atoms", "binding (eV)"], "rows": [[-2.1, 1.5, 5.2, "4 Ir at 2.00–2.33 Å", 3.61], [-2.4, 1.3, 4.8, "3 Ir at 2.01–2.20 Å", 3.35]]}, "structures_in_PBEsol": {"about": "Of the main states. Atoms are given in Å from the guest, with z along the line, and at the core y normal to {111}. The crystal's nearest neighbours are 2.71 Å apart. An interstitial's clean site is the six nearest atoms of the clean cell. A Löwdin charge depends on its basis, and suits only a comparison of the two places.", "clean_core": {"atoms_unlike_the_crystal's_by_common_neighbour_analysis_in_2.71_ang_of_line": {"hcp": 7, "other": 3}}, "at_the_core": {"ang_from_the_core's_middle": 2.6, "side": "away from the extra half-plane (stretched)", "clean_site's_Voronoi_volume_percent_over_the_crystal's": 5.2, "nearest_atoms": "4 Ir at 2.00–2.33 Å", "host_atoms_that_moved_over_0.3_bonds": 0, "Lowdin_charge_e": -0.47, "moment_added_to_the_cell_muB": 0.0, "atoms": ["F 0.00 0.00 0.00", "Ir -1.97 -0.32 -0.04", "Ir 0.54 2.10 0.21", "Ir 1.63 -0.24 1.63", "Ir 1.64 -0.31 -1.63", "Ir 0.92 -2.56 -0.23", "Ir -1.32 -2.51 1.20", "Ir 0.30 1.86 -2.53", "Ir -1.32 -2.49 -1.48", "Ir -1.79 -0.22 2.67", "Ir -2.14 2.02 1.38", "Ir -2.22 2.00 -1.30", "Ir -1.77 -0.23 -2.74", "Ir 0.33 1.93 2.83", "Ir 0.89 -2.54 2.51", "Ir 2.90 1.97 -1.14", "Ir 3.84 -0.19 0.09", "Ir 2.95 1.98 1.60", "Ir 0.92 -2.59 -2.89"]}, "in_the_perfect_crystal": {"nearest_atoms": "4 Ir at 1.99–2.01 Å", "host_atoms_that_moved_over_0.3_bonds": 0, "Lowdin_charge_e": -0.38, "moment_added_to_the_cell_muB": 0.0, "atoms": ["F 0.00 0.00 0.00", "Ir 0.05 1.99 0.00", "Ir -1.86 -0.71 0.00", "Ir 1.01 -0.72 1.58", "Ir 1.01 -0.72 -1.58", "Ir -2.29 1.62 1.34", "Ir -2.29 1.62 -1.35", "Ir -1.51 -0.60 2.69", "Ir 0.06 1.62 2.69", "Ir -1.51 -0.60 -2.69", "Ir 0.06 1.62 -2.69", "Ir 2.39 1.62 1.35", "Ir -0.73 -2.79 -1.35", "Ir 2.39 1.62 -1.35", "Ir -0.73 -2.80 1.35", "Ir 3.19 -0.59 0.00", "Ir 1.62 -2.81 0.00"]}}, "run_times": ["PBEsol relaxation of the host alone in the dipole's cell, with a search for lower electronic states, in our DFT code (630 atoms): 256 s on one H200.", "a search of a defect's sites and shapes, with the learned potential PET-MAD, 2 runs (243 to 630 atoms): 465 to 501 s each on 16 vCPUs (AMD EPYC).", "PBEsol relaxation of the defect in the dipole's cell, with a search for lower electronic states, in our DFT code, 2 runs (631 atoms): 207 to 274 s each on one H100.", "PBEsol single point of the host alone in the dipole's cell, on a finer mesh, in our DFT code, 2 runs (630 atoms): 245 to 369 s each on one H200.", "PBEsol single point of the defect in the dipole's cell, on a finer mesh, in our DFT code, which lacked memory, which ended unfinished: 629 s on 32 vCPUs (AMD EPYC).", "PBEsol single point of the defect in the dipole's cell, on a finer mesh, in our DFT code (631 atoms): 372 s on one H100.", "r²SCAN single point of the defect in the dipole's cell, with a search for lower electronic states, in our DFT code (631 atoms): 295 s on one H100.", "r²SCAN single point of the host alone in the dipole's cell, with a search for lower electronic states, in our DFT code (630 atoms): 294 s on one H200.", "RPBE single point of the defect in the dipole's cell, with a search for lower electronic states, in our DFT code (631 atoms): 174 s on one H100.", "RPBE single point of the host alone in the dipole's cell, with a search for lower electronic states, in our DFT code (630 atoms): 198 s on one H200.", "PBEsol relaxation of the host alone in the perfect supercell, with a search for lower electronic states, in our DFT code (243 atoms): 751 s on 16 vCPUs (AMD EPYC).", "PBEsol relaxation of the defect in the perfect supercell, with a search for lower electronic states, in our DFT code (244 atoms): 1,018 s on 16 vCPUs (AMD EPYC).", "PBEsol single point of the host alone in the perfect supercell, on a finer mesh, in our DFT code (243 atoms): 41 s on one H200.", "PBEsol single point of the defect in the perfect supercell, on a finer mesh, in our DFT code (244 atoms): 41 s on one H200.", "r²SCAN single point of the defect in the perfect supercell, with a search for lower electronic states, in our DFT code (244 atoms): 1,166 s on 16 vCPUs (AMD EPYC).", "r²SCAN single point of the host alone in the perfect supercell, with a search for lower electronic states, in our DFT code (243 atoms): 1,219 s on 16 vCPUs (AMD EPYC).", "RPBE single point of the defect in the perfect supercell, with a search for lower electronic states, in our DFT code (244 atoms): 812 s on 16 vCPUs (AMD EPYC).", "RPBE single point of the host alone in the perfect supercell, with a search for lower electronic states, in our DFT code (243 atoms): 890 s on 16 vCPUs (AMD EPYC)."]}